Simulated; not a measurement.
{"series": "Selective deposition: CoCp(CO)₂ [dicarbonyl(cyclopentadienyl)cobalt] on a layer of each inhibitor on methylated amorphous SiO₂ (a model of SiOCH), with 2.8 Si–CH₃ and 1.4 OH per nm²", "what_changes": "the inhibitor", "about": "These values are gathered from the members' own records, and the series may have further members that aren't given here. A pair of members is compared in the methods that have both. The methods disagree on it if two put it in opposite orders, each by more than any stated margin, and it's otherwise too close to tell if one is within that margin. Signs are counted likewise. A percentage is null where the mean size is within the margin. Agreement between methods doesn't show that they're right.", "quantities": [{"quantity": "the whole precursor's adsorption energy on the full layer, in eV", "methods_and_checks": ["Plane-wave PAW DFT on slabs in the DFT code. Learned potentials proposed the structures, r²SCAN+rVV10 converged them, and any other method is a single point on those. Energies have no zero-point terms. Each member has the fastest of its searched reactions, by transition-state theory at 250 °C and 10 Pa, so the sort can change along the series. A product can fall back until its by-product leaves, or until a further step uses it up, which is assumed to take a second. An H atom that splits off an arriving molecule on a metal is assumed not to return. The layer is one packing in a small periodic cell, on an ideal slab, and a missing molecule repeats in every cell. A real layer has a range of gaps, and boundaries and dirt, and can spread aside to make room. A co-reactant can also change it, as by hydrolysing a silane's remaining ligands. So these numbers don't say whether a real film grows. No barrier in a layer has been checked against a measurement. Forty cases on layers were searched again, from another seed and with twice the effort. In r²SCAN+rVV10, 76 bound states moved by 0.06 eV on average (5% of the binding), and three were lower by 0.2 to 0.9 eV. 126 reactions' tops moved by 0.15 eV (13% of their mean distance from the gas's level): 12 were lower by 0.2 to 1.3 eV, and 14 higher by 0.2 to 1.0. So the fastest rate at 250 °C moved over a hundredfold on 17 of 75 faces. Both searches share their potentials and their rules for sites, and can miss the same path. These are calculated steps on ideal slabs, and no forecast of whether or where a film grows, even where the methods agree. A rule that we built on such steps called 22 of 50 published cases of selective deposition rightly (44%), where always saying “no selectivity” gets 25."], "members": [{"member": "AcOH [acetic acid]", "r²SCAN+rVV10": -0.73, "rev-vdW-DF2": -0.59, "optB88-vdW": -0.93, "HSE06-D3(BJ)": -0.77, "ωB97M-V": -0.82}, {"member": "SiMe₂(NMe₂)₂ [bis(dimethylamino)dimethylsilane]", "r²SCAN+rVV10": -0.56, "rev-vdW-DF2": -0.5, "optB88-vdW": -0.74, "HSE06-D3(BJ)": -0.61}, {"member": "SiMe₃(NMe₂) [(dimethylamino)trimethylsilane]", "r²SCAN+rVV10": -0.78, "rev-vdW-DF2": -0.66, "optB88-vdW": -1.0, "HSE06-D3(BJ)": -0.85, "ωB97M-V": -0.88}], "agreement": {"margin": 0.1, "all methods": {"on_each_member's_sign": {"agree": 3, "disagree": 0}, "on_each_pair's_order": {"agree": 1, "disagree": 0, "too_close_to_tell": 2}}, "rev-vdW-DF2 against r²SCAN+rVV10": {"on_each_member's_sign": {"agree": 3, "disagree": 0}, "on_each_pair's_order": {"agree": 1, "disagree": 0, "too_close_to_tell": 2}, "mean_difference": 0.107, "mean_absolute_difference_as_percent_of_the_mean_size": 15.5, "mean_absolute_difference_in_changes_between_members_as_percent_of_their_mean_size": 36.4}, "optB88-vdW against r²SCAN+rVV10": {"on_each_member's_sign": {"agree": 3, "disagree": 0}, "on_each_pair's_order": {"agree": 2, "disagree": 0, "too_close_to_tell": 1}, "mean_difference": -0.2, "mean_absolute_difference_as_percent_of_the_mean_size": 29.0, "mean_absolute_difference_in_changes_between_members_as_percent_of_their_mean_size": 18.2}, "HSE06-D3(BJ) against r²SCAN+rVV10": {"on_each_member's_sign": {"agree": 3, "disagree": 0}, "on_each_pair's_order": {"agree": 2, "disagree": 0, "too_close_to_tell": 1}, "mean_difference": -0.0533, "mean_absolute_difference_as_percent_of_the_mean_size": 7.7, "mean_absolute_difference_in_changes_between_members_as_percent_of_their_mean_size": 13.6}, "ωB97M-V against r²SCAN+rVV10": {"on_each_member's_sign": {"agree": 2, "disagree": 0}, "on_each_pair's_order": {"agree": 0, "disagree": 0, "too_close_to_tell": 1}, "mean_difference": -0.095, "mean_absolute_difference_as_percent_of_the_mean_size": 12.6, "mean_absolute_difference_in_changes_between_members_as_percent_of_their_mean_size": null}}}, {"quantity": "the energy of the fastest reaction's top on the full layer, from the reactants, in eV", "methods_and_checks": ["Plane-wave PAW DFT on slabs in the DFT code. Learned potentials proposed the structures, r²SCAN+rVV10 converged them, and any other method is a single point on those. Energies have no zero-point terms. Each member has the fastest of its searched reactions, by transition-state theory at 250 °C and 10 Pa, so the sort can change along the series. A product can fall back until its by-product leaves, or until a further step uses it up, which is assumed to take a second. An H atom that splits off an arriving molecule on a metal is assumed not to return. The layer is one packing in a small periodic cell, on an ideal slab, and a missing molecule repeats in every cell. A real layer has a range of gaps, and boundaries and dirt, and can spread aside to make room. A co-reactant can also change it, as by hydrolysing a silane's remaining ligands. So these numbers don't say whether a real film grows. No barrier in a layer has been checked against a measurement. Forty cases on layers were searched again, from another seed and with twice the effort. In r²SCAN+rVV10, 76 bound states moved by 0.06 eV on average (5% of the binding), and three were lower by 0.2 to 0.9 eV. 126 reactions' tops moved by 0.15 eV (13% of their mean distance from the gas's level): 12 were lower by 0.2 to 1.3 eV, and 14 higher by 0.2 to 1.0. So the fastest rate at 250 °C moved over a hundredfold on 17 of 75 faces. Both searches share their potentials and their rules for sites, and can miss the same path. These are calculated steps on ideal slabs, and no forecast of whether or where a film grows, even where the methods agree. A rule that we built on such steps called 22 of 50 published cases of selective deposition rightly (44%), where always saying “no selectivity” gets 25."], "members": [{"member": "AcOH [acetic acid]", "note": "CoCp(CO)₂ → Co(C₅H₅)(CO)* + CO.", "r²SCAN+rVV10": 1.45, "rev-vdW-DF2": 1.6, "optB88-vdW": 1.27, "HSE06-D3(BJ)": 1.09, "ωB97M-V": 0.87}, {"member": "SiMe₂(NMe₂)₂ [bis(dimethylamino)dimethylsilane]", "note": "[C₄H₁₂NSi]* + CoCp(CO)₂ → [C₄H₁₂NSi]Co(C₅H₅)(CO)* + CO, where the inhibitor's group is in square brackets.", "r²SCAN+rVV10": 1.21, "rev-vdW-DF2": 1.31, "optB88-vdW": 1.09, "HSE06-D3(BJ)": 1.09}], "agreement": {"margin": 0.1, "all methods": {"on_each_member's_sign": {"agree": 2, "disagree": 0}, "on_each_pair's_order": {"agree": 0, "disagree": 0, "too_close_to_tell": 1}}, "rev-vdW-DF2 against r²SCAN+rVV10": {"on_each_member's_sign": {"agree": 2, "disagree": 0}, "on_each_pair's_order": {"agree": 1, "disagree": 0}, "mean_difference": 0.125, "mean_absolute_difference_as_percent_of_the_mean_size": 9.4, "mean_absolute_difference_in_changes_between_members_as_percent_of_their_mean_size": 20.8}, "optB88-vdW against r²SCAN+rVV10": {"on_each_member's_sign": {"agree": 2, "disagree": 0}, "on_each_pair's_order": {"agree": 1, "disagree": 0}, "mean_difference": -0.15, "mean_absolute_difference_as_percent_of_the_mean_size": 11.3, "mean_absolute_difference_in_changes_between_members_as_percent_of_their_mean_size": 25.0}, "HSE06-D3(BJ) against r²SCAN+rVV10": {"on_each_member's_sign": {"agree": 2, "disagree": 0}, "on_each_pair's_order": {"agree": 0, "disagree": 0, "too_close_to_tell": 1}, "mean_difference": -0.24, "mean_absolute_difference_as_percent_of_the_mean_size": 18.0, "mean_absolute_difference_in_changes_between_members_as_percent_of_their_mean_size": 100.0}}}]}